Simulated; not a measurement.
{"formula": "In2ZrS3", "space_group": "P2_1/m", "property": "orbital make-up of the electronic states", "method": {"name": "r²SCAN+rVV10, with Löwdin's projections of the states", "program": "our DFT code", "known_error": "In our tests on 61 crystals, our DFT code and VASP agreed within 0.05 eV on a centre and 1 point on a share nine times in ten, but another choice of orbitals often changes a share by 10 to 60% of itself, and typically moves a centre by 0.1 eV, or by 0.3 for an early metal's d and 0.7 for a metal's p."}, "notes": ["Our DFT code projects the states on free atoms' orbitals, made orthogonal by Löwdin's method, and our own script averages over energy, so counts and shares are approximate.", "A shell's centre is the mean energy of the middle 80% of its filled states, over all its element's atoms, and its marks are the means around their 10% and 90% points. Its count includes its share of the bonds, so a formally empty shell has one too.", "Energies are from the valence-band top, and states are counted down to −17 eV. A shell may have gaps between its marks, so its centre is a mean and needn't be a level. Weight in a distant band can pull a mark far out, and the centre too.", "The shares of the highest filled and the lowest empty state are means over any states that are degenerate with them. Those within 0.3 eV can differ, since a flatter band nearby can outweigh that state.", "The rest of the states lies in shells that aren't named, such as most elements' outer s, or in no orbital, as between the atoms. Most metals' empty p shells aren't projected on, so their neighbours' counts and shares take in part of that weight.", "These states are calculated without spin–orbit coupling, which would split In 5p."], "caution": "The crystal's structure or ground state is in some doubt; see the notes after the results.", "structure": {"cell": {"a": 8.875, "b": 3.709, "c": 9.068, "beta": 99.95}, "sites": [["In", "2e", -0.0043, 0.25, 0.1807], ["In", "2e", 0.751, 0.25, 0.5501], ["Zr", "2e", 0.4094, 0.25, 0.8257], ["S", "2e", 0.1516, 0.25, 0.6613], ["S", "2e", 0.4959, 0.25, 0.3281], ["S", "2e", 0.6767, 0.25, 0.0057]], "relaxed_in": "r²SCAN+rVV10", "starting_structure": "a guess, made by putting other elements into another crystal's structure, and relaxing or resizing it with learned potentials"}, "values": {"filled_shells": {"In 5s": {"electrons_per_atom": 1.6, "centre_eV": -3.81, "lower_mark_eV": -7.0, "upper_mark_eV": -1.0}, "In 5p": {"electrons_per_atom": 1.2, "centre_eV": null, "lower_mark_eV": null, "upper_mark_eV": -1.6}, "Zr 4d": {"electrons_per_atom": 2.6, "centre_eV": null, "lower_mark_eV": null, "upper_mark_eV": -1.8}, "S 3p": {"electrons_per_atom": 4.6, "centre_eV": -3.64, "lower_mark_eV": -5.7, "upper_mark_eV": -1.9}}, "shares_within_0.3_eV_of_the_valence_band_top_percent": {"In 5s": 44, "S 3p": 27, "Zr 4d": 18, "In 5p": 8, "the rest": 3}, "shares_within_0.3_eV_of_the_conduction_band_bottom_percent": {"Zr 4d": 52, "In 5p": 25, "S 3p": 12, "In 5s": 3, "the rest": 8}, "shares_of_the_highest_filled_state_percent": {"In 5s": 38, "S 3p": 28, "Zr 4d": 24, "In 5p": 7, "the rest": 3}, "shares_of_the_lowest_empty_state_percent": {"In 5p": 79, "S 3p": 6, "Zr 4d": 2, "In 5s": 1, "the rest": 12}}, "ground_state": {"method": "r²SCAN+rVV10", "program": "our DFT code", "energy_above_hull_meV_per_atom": 32, "magnetic_order": "none"}, "notes_on_the_results": {"notes": ["Part of In 5p lies far down, among the s bands, which pull its lower mark down to −13.4 eV, and can pull its centre too, which comes out at −5.09 eV, so neither is given as a value.", "Part of Zr 4d lies far down, among the s bands, which pull its lower mark down to −11.2 eV, and can pull its centre too, which comes out at −4.48 eV, so neither is given as a value.", "The remaining notes are on the crystal's structure and ground state.", "The crystal's relaxation moved far from the starting structure.", "In r²SCAN+rVV10, a gap as narrow as this crystal's is often half the real one, or less."]}, "run_times": {"this_property": ["Our DFT code, r²SCAN+rVV10 single point with density of states (12 atoms, 128 k-points, 735-point k-mesh for the density of states): 34 s on 16 vCPUs (AMD EPYC)."]}}